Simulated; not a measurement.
{"material": "Cc Ga₂Se₃(010) on F-43m GaP(110)", "family": "junctions of semiconductors and insulators", "design": {"substrate": "GaP", "film": "Ga2Se3", "fit": 1}, "method": "One abrupt interface between two stoichiometric slabs in vacuum, at 0 K, with the film strained to the substrate. Indices are on the axes of each space group's standard setting. Each crystal was relaxed beforehand in r²SCAN+rVV10 in VASP. The learned potential PET-MAD ranked its faces and endings, and with D3 chose the arrangement, and but for magnetic metals and some other magnets set the film's thinning and inner displacements and each slab's far face, which DFT holds as they are. r²SCAN+rVV10 in our DFT code (PAW, 480 eV, dipole correction) relaxed up to 6 Å on each side of the interface, and the same atoms of each slab alone, for up to three pairs of endings. The values are those of the pair with the highest work of separation less the cost of its two cuts, which is the potential's less what the bare slabs gain in DFT. Band edges are those of the unstrained bulk crystals in HSE06, plus any spin–orbit shift from r²SCAN in VASP, lined up by the atoms' potentials in each slab's middle, and followed to the interface along any field there.", "check_against_measurements": {"summary": "The valence offsets were compared with published measurements on 103 pairs, whatever face was measured, and the conduction offsets on 40, many of them derived from measured gaps. They were 0.91 and 0.93 eV off (root mean square). Half of the valence offsets were within 0.38 eV, but 19 missed by over 1 eV, and the worst by 3.9 eV. Sorted afterwards, those with a face that is said to be made neutral by a partly filled plane, or with a warning of a field, did no better than predicting no change, and those with a gap of over 6 eV were about 1.2 eV off. The work and the dipole are unchecked. About a fifth of the library was added after this comparison: most of its magnets, ordered alloys and semimetals, every crystal of over 24 atoms, and those with Pr, Nd or a noble gas.", "properties": {"valence offset": {"bar": "missed, with a mean error in a change of 0.92 eV, against a bar of 0.35 and 1.76 for predicting no change", "least_change_taken_as_resolved": "0.95 eV"}, "conduction offset": {"bar": "missed, with a mean error in a change of 0.70 eV, against a bar of 0.35 and 1.42 for predicting no change", "least_change_taken_as_resolved": "0.95 eV"}}}, "known_limit": "Our DFT code often warns that a k-mesh, which is shifted off Γ, lacks the crystal's symmetry. For 107 bulk crystals with that warning, the HSE06 gaps were within 0.1 eV of VASP's. Its effect on the slabs is untested.", "warnings": ["Nothing tests how far the two crystals would react in time, or whether this interface could be grown. Other faces, endings or oxygen contents can give very different values."], "substrate": {"formula": "GaP", "space_group": "F-43m", "lattice_lengths_A": [5.434, 5.434, 5.434], "face": "(110)", "cells_in_the_ending": 1, "outer_planes_before_relaxing": "GaP, GaP at 1.9 Å", "on_the_relaxed_bare_face": "each element's outermost atom lies at a depth of 0.0 Å for P and 0.6 Å for Ga", "hse06_gap_eV": 2.21, "r2scan_rvv10_gap_without_spin_orbit_coupling_eV": 1.79, "spin_orbit_coupling_included": true, "bare_ionisation_energy_eV": 5.75, "bare_electron_affinity_eV": 3.54}, "film": {"formula": "Ga2Se3", "space_group": "Cc", "lattice_lengths_A": [6.68, 11.665, 6.658], "face": "(010)", "cells_in_the_ending": 1, "outer_planes_before_relaxing": "GaSe₂, Ga₂Se₂ at 2.0 Å", "on_the_relaxed_bare_face": "each element's outermost atom lies at a depth of 0.0 Å for Se and 0.6 Å for Ga", "note": "The lattice lengths are the unstrained crystal's, and the bare levels the strained film's.", "hse06_gap_eV": 2.06, "r2scan_rvv10_gap_without_spin_orbit_coupling_eV": 1.6, "spin_orbit_coupling_included": true, "bare_ionisation_energy_eV": 5.79, "bare_electron_affinity_eV": 3.73}, "fit": "1 cell of Ga₂Se₃(010) on 2 of GaP(110), with [001] along [1-1-2], in 41.8 Å² and 80 atoms; the film is strained by +0.3% and −1.1% in the plane and +0.2% along its normal", "values": {"valence_offset_eV": -0.58, "conduction_offset_eV": -0.73, "work_of_separation_J_per_m2": 1.39, "shortest_distance_across_A": 2.32, "interface_dipole_eV": -0.53, "alignment": "staggered (type II), with the lower conduction edge in Ga₂Se₃ and the higher valence edge in GaP"}, "standard_errors": {}, "definitions": {"valence_offset_eV": "The film's valence edge less the substrate's.", "conduction_offset_eV": "The film's conduction edge less the substrate's.", "work_of_separation_J_per_m2": "The energy to part the interface into two relaxed slabs, with the film still strained.", "shortest_distance_across_A": "The shortest distance between an atom of the substrate and one of the film.", "interface_dipole_eV": "How far joining raises the film's levels against the substrate's, from where a common vacuum level puts them."}, "search": ["the learned potential PET-MAD, with D3's dispersion, relaxed 32 placings, and has a work of separation of 1.33 J/m² for this one", "GaP ends, before relaxing and in one cell of its face, in GaP, GaP at 1.9 Å", "Ga₂Se₃ ends, before relaxing and in one cell of its face, in GaSe₂, Ga₂Se₂ at 2.0 Å"], "other_endings": [], "bonding": "shortest distance across 2.32 Å (Ga–P, the film's atom first); contacts within 1.17 times their covalent radii and 0.7 Å of both atoms' shortest: Ga–P 2.4 per nm² at 2.32 Å, Se–Ga 4.8 per nm² at 2.52–2.55 Å", "structure": {"cell_A": [[3.843, 5.434, 0.0], [-3.843, 5.434, 0.0], [0.0, 0.0, 56.0]], "symbols": "Ga P Ga P Ga P Ga P Ga P Ga P Ga P Ga P Ga P Ga P Ga P Ga P Ga P Ga P Ga P Ga P Ga P Ga P Ga P Ga P Se Se Ga Se Ga Ga Se Ga Se Se Se Se Ga Se Ga Ga Se Ga Se Se Se Se Ga Se Ga Ga Se Ga Se Se Se Se Ga Se Ga Ga Se Ga Se Se", "substrate_atoms": 40, "positions_from_the_learned_potential_A": [[-1.93, 7.77, 8.12], [-0.01, 1.2, 7.52], [-0.0, 0.0, 9.57], [1.92, 4.08, 9.65], [-1.92, 8.14, 11.58], [-0.0, 1.34, 11.54], [0.0, 0.0, 13.48], [1.92, 4.08, 13.48], [1.92, 2.72, 15.4], [-0.0, 1.36, 15.4], [0.0, 0.0, 17.32], [1.92, 4.08, 17.32], [1.92, 2.72, 19.24], [-0.0, 1.36, 19.24], [3.84, 5.43, 21.16], [1.92, 4.07, 21.16], [1.92, 2.77, 23.14], [0.01, 1.36, 23.07], [3.72, 5.32, 24.89], [1.91, 3.92, 25.16], [1.92, 7.77, 8.12], [-0.01, 6.64, 7.52], [-0.0, 5.44, 9.57], [-1.92, 4.08, 9.65], [1.92, 8.14, 11.58], [-0.0, 6.77, 11.54], [0.0, 5.43, 13.48], [-1.92, 4.08, 13.48], [-1.92, 2.72, 15.4], [-0.0, 6.79, 15.4], [0.0, 5.43, 17.32], [-1.92, 4.08, 17.32], [-1.92, 2.72, 19.24], [-0.0, 6.79, 19.24], [0.01, 5.43, 21.16], [-1.92, 4.08, 21.16], [1.92, 8.12, 23.05], [-0.02, 6.8, 23.06], [0.12, 5.32, 24.88], [-1.92, 4.09, 24.95], [-2.07, 3.97, 48.48], [2.0, 4.05, 48.32], [-0.09, 4.96, 47.87], [-0.07, 1.23, 46.5], [1.86, 2.7, 46.39], [1.85, 8.23, 46.41], [-0.05, 6.68, 46.19], [0.09, 10.74, 44.46], [-1.83, 4.0, 44.4], [1.78, 4.1, 44.38], [-0.14, 1.38, 42.53], [0.11, 6.74, 42.51], [-1.84, 8.01, 42.47], [-1.97, 3.93, 40.65], [-0.06, 5.44, 40.56], [3.78, 5.44, 40.5], [1.87, 3.94, 40.42], [2.0, 8.01, 38.6], [0.11, 1.3, 38.56], [-0.14, 6.81, 38.54], [-2.06, 4.09, 36.69], [2.03, 4.02, 36.67], [0.08, 5.3, 36.62], [-0.05, 1.22, 34.8], [1.86, 2.73, 34.72], [1.86, 8.16, 34.66], [-0.06, 6.65, 34.58], [0.08, 10.73, 32.75], [-1.81, 4.02, 32.71], [1.78, 4.1, 32.69], [-0.12, 1.38, 30.82], [0.13, 6.74, 30.84], [-1.81, 8.01, 30.8], [-1.91, 3.94, 28.95], [-0.01, 5.49, 28.87], [-0.02, 10.82, 28.85], [1.89, 3.93, 28.74], [1.91, 8.14, 26.82], [0.11, 1.39, 26.92], [-0.13, 6.83, 26.86]], "relaxed_positions_A": [[-1.93, 7.77, 8.12], [-0.01, 1.2, 7.52], [-0.0, 0.0, 9.57], [1.92, 4.08, 9.65], [-1.92, 8.14, 11.58], [-0.0, 1.34, 11.54], [0.0, 0.0, 13.48], [1.92, 4.08, 13.48], [1.92, 2.72, 15.4], [0.0, 1.36, 15.4], [0.0, 0.0, 17.32], [1.92, 4.08, 17.32], [1.92, 2.72, 19.24], [0.0, 1.36, 19.24], [3.83, 5.43, 21.16], [1.92, 4.07, 21.17], [1.92, 2.77, 23.15], [0.02, 1.36, 23.09], [3.72, 5.31, 24.9], [1.92, 3.92, 25.18], [1.92, 7.77, 8.12], [-0.01, 6.64, 7.52], [-0.0, 5.44, 9.57], [-1.92, 4.08, 9.65], [1.92, 8.14, 11.58], [-0.0, 6.77, 11.54], [0.0, 5.43, 13.48], [-1.92, 4.08, 13.48], [-1.92, 2.72, 15.4], [0.0, 6.79, 15.4], [0.0, 5.43, 17.32], [-1.92, 4.08, 17.32], [-1.92, 2.72, 19.24], [0.0, 6.79, 19.24], [0.01, 5.43, 21.16], [-1.92, 4.08, 21.16], [1.92, 8.12, 23.06], [-0.02, 6.8, 23.07], [0.12, 5.32, 24.89], [-1.92, 4.09, 24.97], [-2.06, 3.98, 48.49], [2.0, 4.06, 48.33], [-0.08, 4.97, 47.88], [-0.06, 1.24, 46.51], [1.87, 2.71, 46.39], [1.86, 8.24, 46.42], [-0.04, 6.69, 46.2], [0.09, 10.75, 44.47], [-1.82, 4.01, 44.4], [1.79, 4.11, 44.38], [-0.13, 1.39, 42.54], [0.12, 6.75, 42.52], [-1.84, 8.02, 42.48], [-1.96, 3.94, 40.66], [-0.05, 5.46, 40.57], [3.79, 5.45, 40.51], [1.87, 3.95, 40.43], [2.01, 8.02, 38.61], [0.12, 1.31, 38.57], [-0.13, 6.83, 38.55], [-2.05, 4.11, 36.7], [2.04, 4.03, 36.68], [0.09, 5.31, 36.63], [-0.04, 1.23, 34.81], [1.87, 2.74, 34.73], [1.87, 8.17, 34.67], [-0.05, 6.66, 34.59], [0.09, 10.74, 32.76], [-1.8, 4.03, 32.72], [1.79, 4.11, 32.7], [-0.12, 1.38, 30.83], [0.14, 6.75, 30.85], [-1.81, 8.02, 30.8], [-1.91, 3.94, 28.96], [-0.01, 5.5, 28.87], [-0.02, 10.82, 28.85], [1.88, 3.93, 28.76], [1.91, 8.14, 26.83], [0.11, 1.4, 26.93], [-0.13, 6.84, 26.88]], "largest_force_eV_per_A": 0.023}, "run_times": ["structure search with the learned potential PET-MAD and D3 (80 atoms): 144 s on 16 vCPUs (AMD EPYC).", "r²SCAN+rVV10 potentials and edges of a bulk crystal in our DFT code, 2 runs (2 to 10 atoms): 3 to 39 s each on 16 vCPUs (AMD EPYC).", "HSE06 band edges of a bulk crystal in our DFT code, 2 runs (2 to 10 atoms): 8 to 19 s each on 16 vCPUs (AMD EPYC, Intel Xeon).", "r²SCAN+rVV10 relaxation of a slab in our DFT code, 3 runs (40 to 80 atoms): 28 to 422 s each on 16 vCPUs (AMD EPYC, Intel Xeon).", "r²SCAN+rVV10 single point of a slab in our DFT code, 3 runs (40 to 80 atoms): 17 to 294 s each on 16 vCPUs (AMD EPYC, Intel Xeon)."]}